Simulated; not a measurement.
{"formula": "Zr4RhZn", "space_group": "P4/mmm", "property": "Bader charges", "method": {"name": "r²SCAN, with Bader's analysis of the density", "program": "our DFT code", "known_error": "In our tests on over 100 crystals, our DFT code's and VASP's mean charges of an element differed by 0.01 e in the median, and by about 0.3 e at most, in perchlorates, where our DFT code's match a calculation with all the electrons."}, "notes": ["Sites are numbered by element in the order of the structure's list, and are given only where an element's atoms differ by 0.05 e or more.", "A Bader charge is not an oxidation state: in a salt it's usually smaller, and in an alloy it also counts how the atoms share the space.", "Our own script averages the atoms' charges, and gives any maximum of the density on a bond between two like atoms of a non-metal or metalloid to those atoms.", "Electrons between the atoms, as in an electride, count as an atom's unless the density has a maximum there."], "values": {"mean_charges_e": {"Zr": 0.79, "Rh": -1.72, "Zn": -1.13}, "charges_of_unlike_sites_e": {"Zr1": 0.59, "Zr2": 0.99}, "mean_basin_volumes_Å3": {"Zr": 18.2, "Rh": 23.4, "Zn": 21.1}, "electrons_outside_the_atoms_per_formula_unit": 0.3}, "structure": {"cell": {"a": 3.311, "c": 10.842}, "sites": [["Zr", "2g", 0, 0, 0.3397], ["Zr", "2h", 0.5, 0.5, 0.1501], ["Rh", "1a", 0, 0, 0], ["Zn", "1d", 0.5, 0.5, 0.5]], "relaxed_in": "r²SCAN", "starting_structure": "a guess, made by putting other elements into another crystal's structure, and relaxing or resizing it with learned potentials"}, "ground_state": {"method": "r²SCAN", "program": "our DFT code", "energy_above_hull_meV_per_atom": 0, "magnetic_order": "none"}, "notes_on_the_results": {"notes": ["The density has maxima away from the nuclei, whose 0.30 electrons per formula unit belong to no atom."]}, "run_times": {"this_property": ["Our DFT code, r²SCAN single point with Bader charges (6 atoms, 726 k-points): 46 s on 4 vCPUs (AMD EPYC)."]}}